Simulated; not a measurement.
{"material": "P-6m2 MoC(11-20) on C2/c Nb₂O₅(100)", "family": "metals on semiconductors and insulators", "design": {"substrate": "Nb2O5", "film": "MoC", "fit": 1}, "method": "One abrupt interface between two stoichiometric slabs in vacuum, at 0 K, with the film strained to the substrate. Indices are on the axes of each space group's standard setting. Each crystal was relaxed beforehand in r²SCAN+rVV10 in VASP. The learned potential PET-MAD ranked its faces and endings, and with D3 chose the arrangement, and but for magnetic metals and some other magnets set the film's thinning and inner displacements and each slab's far face, which DFT holds as they are. r²SCAN+rVV10 in our DFT code (PAW, 480 eV, dipole correction) relaxed up to 6 Å on each side of the interface, and the same atoms of each slab alone, for up to three pairs of endings. The values are those of the pair with the highest work of separation less the cost of its two cuts, which is the potential's less what the bare slabs gain in DFT. Band edges are those of the unstrained bulk crystals in HSE06, plus any spin–orbit shift from r²SCAN in VASP, lined up by the atoms' potentials in each slab's middle, and followed to the interface along any field there.", "check_against_measurements": {"summary": "The barriers were compared with published measurements on 249 pairs, whatever face was measured and with a pair's two barriers related by its measured gap, and were 0.45 eV off for electrons and 0.53 for holes (root mean square), with the largest misses on wide gaps. Their differences between two substrates under one metal beat predicting none, though for electrons only narrowly without the gaps of over 5 eV, but those between two metals on one substrate didn't: they were 0.44 eV off against 0.38, though 70% of those measured at 0.2 eV or more had the right sign. The works were compared with those of 62 pairs, mostly from liquid drops on ceramics or glass and then raised by 28% (the median by which the solid metals' calculated surface energies exceed their liquids' measured surface tensions), and were 0.76 J/m² too high on average, most of all on nitrides, SiC and diamond, and their differences were worse than predicting none (1.04 against 0.54 J/m²). The dipole is unchecked. Where two metals' barriers were calculated to differ by 0.65 eV or more, the measured difference was typically a third of that, so a ranking of metals is the calculation's, and may not hold in real contacts. The 25 electron barriers that were calculated at 0.6 eV or less, with 1.5 eV or more for holes, were 0.5 eV too low on average. About a fifth of the library was added after this comparison: most of its magnets, ordered alloys and semimetals, every crystal of over 24 atoms, and those with Pr, Nd or a noble gas. Eleven electron barriers with those metals, seven of them Cr's, were then 0.77 eV off, or 0.43 without Cr on BN, which was 2.2 eV too low. Three more were stopped unfinished.", "properties": {"electron barrier": {"bar": "missed, with an error in a change of substrate of 0.63 eV, against a bar of 0.40 and 1.31 for predicting no change", "least_change_taken_as_resolved": "0.65 eV"}, "hole barrier": {"bar": "missed, with an error in a change of substrate of 0.80 eV, against a bar of 0.40 and 1.71 for predicting no change", "least_change_taken_as_resolved": "0.8 eV"}}, "failed": {"a barrier's change between two metals on one substrate": "an error of 0.44 eV, against a bar of 0.40 and 0.38 for predicting no change", "work of separation": "an error in a change of 1.04 J/m², against a bar of 0.45 and 0.54 for predicting no change"}}, "known_limit": "Against measurements of liquid metals on crystals with a gap, this method's works of separation did worse than predicting no change. They are those of ideal, clean faces, and can be many times the measured ones, above all on diamond, SiC and nitrides. Our DFT code often warns that a k-mesh, which is shifted off Γ, lacks the crystal's symmetry. For 107 bulk crystals with that warning, the HSE06 gaps were within 0.1 eV of VASP's. Its effect on the slabs is untested.", "warnings": ["Nothing tests how far the two crystals would react in time, or whether this interface could be grown. Other faces, endings or oxygen contents can give very different values."], "caution": "Some of these results are doubtful; see the notes after them.", "substrate": {"formula": "Nb2O5", "space_group": "C2/c", "lattice_lengths_A": [12.77, 4.868, 5.545], "face": "(100)", "cells_in_the_ending": 1, "outer_planes_before_relaxing": "O₂, Nb₂ at 0.8 Å, O₂ at 1.2 Å, O₂ at 2.5 Å", "on_the_relaxed_bare_face": "each element's outermost atom lies at a depth of 0.0 Å for O and 0.8 Å for Nb", "hse06_gap_eV": 4.11, "r2scan_rvv10_gap_without_spin_orbit_coupling_eV": 3.09, "spin_orbit_coupling_included": true, "bare_ionisation_energy_eV": 8.83, "bare_electron_affinity_eV": 4.72}, "film": {"formula": "MoC", "space_group": "P-6m2", "lattice_lengths_A": [2.909, 2.909, 2.82], "face": "(11-20)", "cells_in_the_ending": 1, "outer_planes_before_relaxing": "MoC, MoC at 1.5 Å, MoC at 2.9 Å", "on_the_relaxed_bare_face": "each element's outermost atom lies at a depth of 0.0 Å for Mo and 0.1 Å for C", "note": "The lattice lengths are the unstrained crystal's, and the bare levels the strained film's.", "bare_work_function_eV": 4.26}, "fit": "2 cells of MoC(11-20) on 1 of Nb₂O₅(100), with [1-100] along [010], in 27.0 Å² and 74 atoms; the film is strained by −1.7% and −3.4% in the plane and +1.5% along its normal", "values": {"electron_barrier_eV": 0.26, "hole_barrier_eV": 3.85, "work_of_separation_J_per_m2": 2.11, "shortest_distance_across_A": 2.04, "interface_dipole_eV": -0.72}, "standard_errors": {"electron_barrier_eV": 0.2, "hole_barrier_eV": 0.2, "interface_dipole_eV": 0.2}, "definitions": {"electron_barrier_eV": "The substrate's conduction edge less the Fermi level.", "hole_barrier_eV": "The Fermi level less the substrate's valence edge.", "work_of_separation_J_per_m2": "The energy to part the interface into two relaxed slabs, with the film still strained.", "shortest_distance_across_A": "The shortest distance between an atom of the substrate and one of the film.", "interface_dipole_eV": "How far joining raises the film's levels against the substrate's, from where a common vacuum level puts them.", "standard_errors": "Rough allowances for tied endings, a field in a slab, charge in r²SCAN's bands or a semimetal's gap on the k-mesh. They aren't statistical, and leave out the method's own error."}, "search": ["the learned potential PET-MAD, with D3's dispersion, relaxed 32 placings, and has a work of separation of 2.38 J/m² for this one", "Nb₂O₅ ends, before relaxing and in one cell of its face, in O₂, Nb₂ at 0.8 Å, O₂ at 1.2 Å, O₂ at 2.5 Å", "MoC ends, before relaxing and in one cell of its face, in MoC, MoC at 1.5 Å, MoC at 2.9 Å"], "other_endings": [], "bonding": "shortest distance across 2.04 Å (Mo–O, the film's atom first); contacts within 1.17 times their covalent radii and 0.7 Å of both atoms' shortest: Mo–O 7.4 per nm² at 2.04–2.05 Å", "structure": {"cell_A": [[4.868, 0.0, 0.0], [0.0, 5.545, 0.0], [0.0, 0.0, 43.2]], "symbols": "O O Nb Nb O O O O O O Nb Nb O O O O Nb Nb O O O O O O Nb Nb O O O O Nb Nb O O O O O O Nb Nb O O Mo C Mo C Mo C Mo C Mo C Mo C Mo C Mo C Mo C Mo C Mo C Mo C Mo C Mo C Mo C Mo C", "substrate_atoms": 42, "positions_from_the_learned_potential_A": [[0.14, 5.12, 6.78], [4.73, 2.35, 6.78], [1.08, 3.54, 7.58], [3.78, 0.77, 7.58], [2.33, 2.12, 7.56], [2.54, 4.9, 7.56], [4.35, 0.87, 9.37], [0.51, 3.64, 9.37], [2.71, 2.78, 10.71], [2.15, 0.01, 10.71], [3.68, 1.32, 11.11], [1.18, 4.09, 11.11], [4.52, 4.97, 11.91], [0.35, 2.2, 11.91], [2.79, 1.14, 13.0], [2.08, 3.91, 13.0], [3.61, 4.81, 13.82], [1.26, 2.03, 13.82], [4.59, 3.34, 14.2], [0.28, 0.57, 14.2], [1.95, 2.5, 15.54], [2.92, 5.27, 15.54], [0.28, 4.43, 16.88], [4.59, 1.66, 16.88], [1.26, 2.97, 17.26], [3.61, 0.19, 17.26], [2.08, 1.09, 18.08], [2.79, 3.86, 18.08], [0.33, 2.8, 19.2], [4.5, 0.01, 19.19], [1.2, 0.9, 19.88], [3.68, 3.68, 20.03], [2.13, 4.99, 20.39], [2.68, 2.23, 20.42], [4.26, 4.11, 21.84], [0.37, 1.35, 21.63], [2.57, 0.32, 23.29], [2.18, 3.03, 23.28], [3.54, 4.26, 23.6], [1.08, 1.47, 23.29], [4.73, 2.7, 24.27], [0.16, 0.03, 24.32], [2.03, 0.03, 36.42], [0.57, 1.41, 36.33], [4.54, 0.03, 35.04], [2.9, 1.42, 35.04], [2.08, 0.03, 33.56], [0.45, 1.42, 33.56], [4.52, 0.04, 32.09], [2.88, 1.42, 32.09], [2.08, 0.03, 30.61], [0.45, 1.42, 30.62], [4.52, 0.03, 29.15], [2.88, 1.42, 29.14], [2.11, 0.02, 27.64], [0.47, 1.42, 27.68], [4.5, 0.04, 26.24], [3.03, 1.41, 26.4], [2.03, 2.81, 36.42], [0.57, 4.19, 36.33], [4.54, 2.81, 35.04], [2.9, 4.19, 35.04], [2.08, 2.81, 33.56], [0.45, 4.19, 33.56], [4.52, 2.81, 32.09], [2.88, 4.19, 32.09], [2.09, 2.81, 30.61], [0.45, 4.19, 30.62], [4.52, 2.81, 29.15], [2.88, 4.19, 29.11], [2.1, 2.81, 27.64], [0.44, 4.18, 27.65], [4.47, 2.79, 26.24], [2.97, 4.2, 26.18]], "relaxed_positions_A": [[0.14, 5.12, 6.78], [4.73, 2.35, 6.78], [1.08, 3.54, 7.58], [3.78, 0.77, 7.58], [2.33, 2.12, 7.56], [2.54, 4.9, 7.56], [4.35, 0.87, 9.37], [0.51, 3.64, 9.37], [2.71, 2.78, 10.71], [2.15, 0.01, 10.71], [3.68, 1.32, 11.11], [1.18, 4.09, 11.11], [4.52, 4.97, 11.91], [0.35, 2.2, 11.91], [2.79, 1.14, 13.0], [2.08, 3.91, 13.0], [3.61, 4.81, 13.82], [1.26, 2.03, 13.82], [4.59, 3.34, 14.2], [0.28, 0.57, 14.2], [1.95, 2.5, 15.54], [2.92, 5.27, 15.54], [0.28, 4.43, 16.88], [4.59, 1.66, 16.88], [1.26, 2.97, 17.26], [3.61, 0.19, 17.26], [2.08, 1.09, 18.08], [2.79, 3.86, 18.08], [0.35, 2.81, 19.17], [4.52, 0.03, 19.17], [1.19, 0.94, 19.95], [3.7, 3.71, 20.0], [2.17, 5.03, 20.39], [2.69, 2.26, 20.39], [4.38, 4.1, 21.77], [0.45, 1.34, 21.71], [2.58, 0.25, 23.33], [2.3, 3.0, 23.35], [3.67, 4.26, 23.51], [1.13, 1.48, 23.42], [4.8, 2.77, 24.34], [0.14, 0.03, 24.38], [1.94, 0.06, 36.54], [0.48, 1.44, 36.45], [4.44, 0.06, 35.15], [2.8, 1.44, 35.15], [1.99, 0.06, 33.68], [0.35, 1.44, 33.67], [4.43, 0.06, 32.21], [2.79, 1.45, 32.2], [1.99, 0.06, 30.73], [0.36, 1.45, 30.75], [4.42, 0.06, 29.28], [2.79, 1.45, 29.26], [2.0, 0.06, 27.77], [0.34, 1.45, 27.8], [4.42, 0.07, 26.34], [2.91, 1.45, 26.45], [1.94, 2.84, 36.54], [0.48, 4.21, 36.45], [4.44, 2.83, 35.15], [2.8, 4.22, 35.15], [1.99, 2.83, 33.68], [0.35, 4.22, 33.67], [4.43, 2.84, 32.21], [2.79, 4.22, 32.2], [1.99, 2.83, 30.73], [0.36, 4.22, 30.74], [4.42, 2.83, 29.28], [2.79, 4.22, 29.25], [2.0, 2.83, 27.77], [0.34, 4.22, 27.78], [4.41, 2.82, 26.34], [2.93, 4.23, 26.4]], "largest_force_eV_per_A": 0.076}, "notes_on_the_results": {"warnings": ["Alone, the slab of Nb₂O₅ has states deep in its gap, as a face that isn't fully reconstructed does. Its bare levels, the dipole and the work may therefore be far from a real surface's, and so may the line-up where the crystals hardly bond.", "The Fermi level has reached r²SCAN's own conduction band, whose carriers hold it back, so the barriers are less sure. The edges are read just behind the relaxed atoms."]}, "run_times": ["structure search with the learned potential PET-MAD and D3 (74 atoms): 234 s on 16 vCPUs (AMD EPYC).", "r²SCAN+rVV10 potentials and edges of a bulk crystal in our DFT code (14 atoms): 8 s on 16 vCPUs (Intel Xeon).", "HSE06 band edges of a bulk crystal in our DFT code (14 atoms): 19 s on 16 vCPUs (Intel Xeon).", "r²SCAN+rVV10 relaxation of a slab in our DFT code, 3 runs (32 to 74 atoms): 25 to 448 s each on 16 vCPUs (AMD EPYC).", "r²SCAN+rVV10 single point of a slab in our DFT code, 3 runs (32 to 74 atoms): 22 to 181 s each on 16 vCPUs (AMD EPYC)."]}